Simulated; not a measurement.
{"reaction": "Al(C2H5)3 + CH3 → Al(C2H4)(C2H5)2 + CH4", "what": "Abstraction in the gas: CH3 takes H from C.", "about": "One reaction of two uncharged molecules in the gas. The first is a precursor for atomic layer or chemical vapour deposition, a fragment of one or the product of its earlier exchanges, and the other a co-reactant, etchant, by-product or radical that it may meet. Such reactions run where doses overlap, and are only analogues of those on a surface. The reaction was listed by rule, so the same pair may react faster in another way, and its molecules may never have been made. Each is taken as a monomer, though some, such as BH3 and many of Al's, dimerise. Formulas show which atoms are joined, and no multiple bonds.", "method": {"program": "PySCF 2.15.1, in Gaussian basis sets with density fitting. Elements beyond Kr have scalar-relativistic core potentials, and lighter ones no relativity.", "search": "The learned potential OrbMol-v2 searched each molecule's shapes, conformers and spins. It sought the path from random guesses with the bonds half made, and by drawing the free molecules together, and followed each saddle down on both sides. Isomers of one complex are taken to interconvert freely.", "structures": "The lowest few forms of each molecule and the lowest path's saddles were relaxed in ωB97X-D3(BJ), in def2-TZVP with def2-SVP on C and H. So were that path's intermediates, and the reactants' complex and the deepest one where the potential binds them by over 34 kJ/mol, in one whole spin. That functional also gave the harmonic vibrations (by finite differences), the dipoles, the Mayer bond orders and the Hirshfeld charges, whose free atoms are spherical, spin-restricted Hartree–Fock ones.", "energies": "Single points on those structures in def2-TZVPD, with no counterpoise correction. ωB97M-V is the main method, and each molecule has the spin that is lowest in it. Open shells are unrestricted, and so is a singlet saddle, pair's complex or molecule with a partly filled d shell, where ωB97X-D3(BJ) finds that lower. Those states were tested for stability only in that functional, from which the others start. The d⁰ molecules of Cr, Ru and Os were tested too, unless a doubt says otherwise, but are taken as open shells only where all four functionals prefer that by 8 kJ/mol or more, since exact exchange favours it. Other singlet molecules are restricted and untested. r²SCAN has no exact exchange, and usually puts barriers too low. Spin–orbit coupling is left out, but for the levels of free O, OH and halogen atoms, which are from separate first-order PBE0 runs in our DFT code.", "CCSD(T)": "On restricted Hartree–Fock orbitals with a frozen core, in def2-TZVPP, plus MP2's change on going to def2-QZVPP. It isn't extrapolated to a complete basis. Transition metals' outer s and p shells, and the d shells of Ga to Br and In to I, are correlated in these valence bases with no counterpoise correction, which overbinds their saddles and complexes (by up to 26 kJ/mol, or 39%, in a few tests in MP2).", "thermal_terms": "Ideal gases at 1 bar, of rigid rotors with unscaled harmonic vibrations, each in one conformer. The entropy of modes under about 100 cm⁻¹ is damped by Grimme's formula. All the methods share these terms.", "rates": "Transition-state theory from the free reactants over each saddle, with Eckart's tunnelling. That is in series with their meeting, as hard spheres 5 Å across, and with the products' parting, by detailed balance with such a meeting (or for a single product, with its falling apart at kT/h). They're forward rates, in the limit of high pressure, with any complex in a steady state. An error of 10 kJ/mol changes one eightfold at 300 °C. The shared entropies' error can be tenfold too, and isn't in the spread."}, "known_errors": ["Against measurements on small molecules, ωB97M-V missed three of our five marks. Its reaction enthalpies are off by 7 kJ/mol on average (8%) in 27 cases with no transition metal, which passed, and by 20 (24%) in 14 with one, which missed. Its 16 rates of abstraction are off threefold on average, which passed. Its 12 other rates are off twentyfold, and their changes between like cases by 106%, which missed. The worst are its only two of transition metals: Ti(NMe2)4 with NH3 is ten million times too slow, for no known reason, and Fe(CO)4 with H2, which changes spin, 20,000 times too fast. Its 20 activation energies are off by 7 kJ/mol (42%), which missed. In that order CCSD(T), which lacks that Ti case, is off by 6%, 16%, elevenfold, eightfold and 21%. Four more cases have no calculated rate. Nearly all the rates are of silanes and germanes, and none is of Mo, W, Ru, Rh or Ir, nor of an exchange between centres, a silylation, an addition to an oxo or a transfer of O.", "In 47 random cases with a rate, most of them small, a separate search from other random starts gave one over ten times higher in 1 (2%), by 300,000 times, and over ten times lower in 2.", "DFT refines only the potential's lowest saddle for a stage, unless that fails. "], "molecules": {"Al(C2H5)3": {"spin": "singlet", "reacting_bonds": ["C–H 1.10 Å, order 0.96"], "charges_e": ["Al +0.57", "C -0.12"], "dipole_D": 0.0, "symmetry_number": 3}, "CH3": {"spin": "doublet", "dipole_D": 0.0, "symmetry_number": 6}, "Al(C2H4)(C2H5)2": {"spin": "doublet", "charges_e": ["Al +0.48"], "dipole_D": 0.46, "symmetry_number": 2}, "CH4": {"spin": "singlet", "reacting_bonds": ["C–H 1.10 Å, order 1.00"], "dipole_D": 0.0, "symmetry_number": 12}}, "reaction_enthalpy_at_298_K_kJ_mol": {"ωB97M-V": -79.0, "PW6B95-D3(BJ)": -91.1, "PBE0-D3(BJ)": -82.3, "r²SCAN-D4": -80.1, "CCSD(T)": -74.1, "range": "17.0 kJ/mol, 21% of their mean size", "signs": "agree"}, "of_which_zero_point_kJ_mol": 7.9, "reaction_entropy_at_298_K_J_mol_K": -14.2, "ωB97M-V_reaction_free_energy_at_1_bar_kJ_mol": {"100 °C": -74.3, "200 °C": -73.5, "300 °C": -72.9, "400 °C": -72.2}, "paths": [{"whole_spin": "doublet", "tries": 224, "path": "The lowest found. A lower one may exist.", "stages": [{"saddle_between": "the reactants' complex and the products' complex, by descents on the potential, whose saddle is like this one", "imaginary_mode_cm-1": "1659i", "enthalpy_over_the_free_reactants_at_298_K_kJ_mol": {"ωB97M-V": 39.4, "PW6B95-D3(BJ)": 27.1, "PBE0-D3(BJ)": 25.3, "r²SCAN-D4": 25.1, "range": "14.3 kJ/mol, 49% of their mean size", "signs": "agree"}, "of_which_zero_point_kJ_mol": -0.6, "entropy_at_298_K_J_mol_K": -141.9, "parting": ["C–H 1.29 Å, order 0.58"], "forming": ["C–H 1.44 Å, order 0.43"], "other_bonds_between_the_two": ["Al–C 2.84 Å, order 0.18"], "charge_on_the_first_reactants_atoms_e": -0.02, "spin_on_them": 0.51, "structure_Å": "Al 0.00 0.00 0.00; C 1.71 -0.21 0.96; H 2.18 -1.19 0.76; H 2.43 0.56 0.65; C 1.34 -0.07 2.43; H 2.01 0.55 3.05; H 1.08 -1.01 2.93; H 0.23 0.58 2.47; C -0.34 1.57 -1.12; H 0.21 1.43 -2.08; H 0.14 2.46 -0.67; C -1.82 1.85 -1.41; H -2.39 2.03 -0.48; H -1.97 2.73 -2.05; H -2.30 1.00 -1.91; C -1.27 -1.49 0.03; H -2.31 -1.11 -0.05; H -1.13 -2.06 -0.91; C -1.14 -2.44 1.23; H -1.83 -3.30 1.18; H -0.12 -2.85 1.31; H -1.35 -1.92 2.18; C -1.02 1.30 2.31; H -1.75 0.70 1.75; H -1.29 1.40 3.36; H -0.77 2.25 1.83"}], "lowest_complexes_found": [{"what": "the reactants' complex", "enthalpy_over_the_free_reactants_at_298_K_kJ_mol": {"ωB97M-V": -64.4, "PW6B95-D3(BJ)": -71.2, "PBE0-D3(BJ)": -68.4, "r²SCAN-D4": -70.0, "range": "6.8 kJ/mol, 10% of their mean size", "signs": "agree"}, "entropy_at_298_K_J_mol_K": -121.4, "parting": ["C–H 1.10 Å, order 0.96"], "forming": ["C–H 3.18 Å, order 0.00"], "other_bonds_between_the_two": ["Al–C 1.97 Å, order 1.09"], "charge_on_the_first_reactants_atoms_e": 0.22, "spin_on_them": 0.98}]}], "rates": {"°C": [100, 200, 300, 400], "log10_rate_constant_cm3_per_molecule_and_s": {"ωB97M-V": [-18.4, -17.4, -16.7, -16.1], "PW6B95-D3(BJ)": [-16.8, -16.1, -15.6, -15.1], "PBE0-D3(BJ)": [-16.6, -15.9, -15.4, -15.0], "r²SCAN-D4": [-16.5, -15.9, -15.4, -15.0], "range": [1.9, 1.5, 1.3, 1.1]}, "ωB97M-V_log10_chance_per_collision": [-9.2, -8.3, -7.5, -7.0], "ωB97M-V_limited_at_300_°C_by": "a saddle", "ωB97M-V_tunnelling_factor_at_the_highest_saddle": [7.7, 3.3, 2.2, 1.8]}, "run_times": ["search over shapes, conformers and spins, with the learned potential OrbMol-v2, 4 runs (4 to 22 atoms): 9 to 98 s each on 4 vCPUs (AMD EPYC, Intel Xeon).", "ωB97X-D3(BJ) relaxations and vibrations, and single points in four functionals, in PySCF, 2 runs (21 to 22 atoms): 856 to 1,233 s each on 8 vCPUs (AMD EPYC, Intel Xeon).", "ωB97X-D3(BJ) relaxations and vibrations, and single points in four functionals, in PySCF, 2 runs (4 to 5 atoms): 15 to 17 s each on 4 vCPUs (AMD EPYC).", "search for a reaction's path, with the learned potential OrbMol-v2, 2 runs (26 atoms): 721 to 811 s each on 16 vCPUs (AMD EPYC).", "ωB97X-D3(BJ) saddle search and vibrations, and single points in four functionals, in PySCF (26 atoms): 1,706 s on 8 vCPUs (AMD EPYC).", "ωB97X-D3(BJ) relaxation of a complex, its vibrations, and single points in four functionals, in PySCF (26 atoms): 1,721 s on 8 vCPUs (AMD EPYC).", "CCSD(T) in a triple-zeta basis, and MP2 in that and a quadruple-zeta one, in PySCF, 2 runs (21 to 22 atoms): 1,993 to 12,294 s each on 32 vCPUs (AMD EPYC).", "CCSD(T) in a triple-zeta basis, and MP2 in that and a quadruple-zeta one, in PySCF, 2 runs (4 to 5 atoms): 7 to 11 s each on 4 vCPUs (AMD EPYC)."]}